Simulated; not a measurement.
{"series": "Al at the Σ11 (113)[1-10] symmetric tilt boundary of fcc metals", "what_changes": "the host", "about": "These values are gathered from the members' own records, and the series may have further members that aren't given here. A pair of members is compared in the methods that have both. The methods disagree on it if two put it in opposite orders, each by more than any stated margin, and it's otherwise too close to tell if one is within that margin. Signs are counted likewise. A percentage is null where the mean size is within the margin. Agreement between methods doesn't show that they're right.", "quantities": [{"quantity": "segregation energy, in eV: the guest's lowest form at the boundary less its lowest in the bulk, so negative where it's bound", "methods_and_checks": ["r²SCAN relaxations, from a learned potential's search, with the other methods as single points on those structures, scaled to their own lattices. They're at 0 K, with one guest in a small periodic cell. In our tests on 14 cases in metals, twice the area moved the lowest segregation energy by 0.04 eV on average (6% of the mean size, and at most 0.20 eV), and the change in the work of separation by 0.05 eV on average (5% of the mean size, and at most 0.39 eV). Harder searches on other potentials found a form over 0.05 eV lower, in the bulk or at the boundary, in none of 40 random cases, and on the faces in 1 of 40. This sort missed its lab check, of segregation energies in metals. Differences between guests' enthalpies in one metal were off by 0.43 eV, or 139% of their measured size. The median of three of our higher-energy boundaries stood for a polycrystal. Ours is the lowest site's energy at 0 K, while a measurement is made hot, and averages over many sites."], "members": [{"member": "Cu", "r²SCAN": -0.1, "PBEsol": -0.12, "RPBE": -0.06}, {"member": "Rh", "r²SCAN": -0.1, "PBEsol": -0.13, "RPBE": -0.1}, {"member": "Ir", "r²SCAN": -0.21, "PBEsol": -0.23, "RPBE": -0.21}, {"member": "Au", "r²SCAN": -0.12, "PBEsol": -0.13, "RPBE": -0.12}], "agreement": {"margin": 0.05, "all methods": {"on_each_member's_sign": {"agree": 4, "disagree": 0}, "on_each_pair's_order": {"agree": 3, "disagree": 0, "too_close_to_tell": 3}}, "PBEsol against r²SCAN": {"on_each_member's_sign": {"agree": 4, "disagree": 0}, "on_each_pair's_order": {"agree": 3, "disagree": 0, "too_close_to_tell": 3}, "mean_difference": -0.02, "mean_absolute_difference_as_percent_of_the_mean_size": 15.1, "mean_absolute_difference_in_changes_between_members_as_percent_of_their_mean_size": 17.1}, "RPBE against r²SCAN": {"on_each_member's_sign": {"agree": 4, "disagree": 0}, "on_each_pair's_order": {"agree": 3, "disagree": 0, "too_close_to_tell": 3}, "mean_difference": 0.01, "mean_absolute_difference_as_percent_of_the_mean_size": 7.5, "mean_absolute_difference_in_changes_between_members_as_percent_of_their_mean_size": 34.3}}}, {"quantity": "change in the ideal work of separation, in eV for each guest, when the boundary is parted into two free faces, with the guest in its lowest form on or just under either face", "methods_and_checks": ["r²SCAN relaxations, from a learned potential's search, with the other methods as single points on those structures, scaled to their own lattices. They're at 0 K, with one guest in a small periodic cell. In our tests on 14 cases in metals, twice the area moved the lowest segregation energy by 0.04 eV on average (6% of the mean size, and at most 0.20 eV), and the change in the work of separation by 0.05 eV on average (5% of the mean size, and at most 0.39 eV). Harder searches on other potentials found a form over 0.05 eV lower, in the bulk or at the boundary, in none of 40 random cases, and on the faces in 1 of 40. This sort passed its lab check, of the sign of a guest's effect on cohesion in metals. Most of those measurements are loose, and the size of the change is unchecked."], "members": [{"member": "Cu", "r²SCAN": 0.02, "PBEsol": 0.01, "RPBE": 0.07}, {"member": "Rh", "r²SCAN": -0.12, "PBEsol": -0.23, "RPBE": -0.01}, {"member": "Ir", "r²SCAN": -0.47, "PBEsol": -0.59, "RPBE": -0.32}, {"member": "Au", "note": "A form on the faces that relaxed about 0.1 eV lower isn't counted, since in it the host slid or rebuilt.", "r²SCAN": -0.14, "PBEsol": -0.1, "RPBE": -0.11}], "agreement": {"margin": 0.05, "all methods": {"on_each_member's_sign": {"agree": 2, "disagree": 0, "too_close_to_tell": 2}, "on_each_pair's_order": {"agree": 5, "disagree": 1}}, "PBEsol against r²SCAN": {"on_each_member's_sign": {"agree": 3, "disagree": 0, "too_close_to_tell": 1}, "on_each_pair's_order": {"agree": 5, "disagree": 0, "too_close_to_tell": 1}, "mean_difference": -0.05, "mean_absolute_difference_as_percent_of_the_mean_size": 37.3, "mean_absolute_difference_in_changes_between_members_as_percent_of_their_mean_size": 38.9}, "RPBE against r²SCAN": {"on_each_member's_sign": {"agree": 2, "disagree": 0, "too_close_to_tell": 2}, "on_each_pair's_order": {"agree": 5, "disagree": 0, "too_close_to_tell": 1}, "mean_difference": 0.085, "mean_absolute_difference_as_percent_of_the_mean_size": 45.3, "mean_absolute_difference_in_changes_between_members_as_percent_of_their_mean_size": 28.2}}}]}